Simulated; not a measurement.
{"material": "Pm-3m Ti₃AlC(100) on I4₁/a BaWO₄(001)", "family": "metals on semiconductors and insulators", "design": {"substrate": "BaWO4", "film": "Ti3AlC", "fit": 1}, "method": "One abrupt interface between two stoichiometric slabs in vacuum, at 0 K, with the film strained to the substrate. Indices are on the axes of each space group's standard setting. Each crystal was relaxed beforehand in r²SCAN+rVV10 in VASP. The learned potential PET-MAD ranked its faces and endings, and with D3 chose the arrangement, and but for magnetic metals and some other magnets set the film's thinning and inner displacements and each slab's far face, which DFT holds as they are. r²SCAN+rVV10 in our DFT code (PAW, 480 eV, dipole correction) relaxed up to 6 Å on each side of the interface, and the same atoms of each slab alone, for up to three pairs of endings. The values are those of the pair with the highest work of separation less the cost of its two cuts, which is the potential's less what the bare slabs gain in DFT. Band edges are those of the unstrained bulk crystals in HSE06, plus any spin–orbit shift from r²SCAN in VASP, lined up by the atoms' potentials in each slab's middle, and followed to the interface along any field there.", "check_against_measurements": {"summary": "The barriers were compared with published measurements on 249 pairs, whatever face was measured and with a pair's two barriers related by its measured gap, and were 0.45 eV off for electrons and 0.53 for holes (root mean square), with the largest misses on wide gaps. Their differences between two substrates under one metal beat predicting none, though for electrons only narrowly without the gaps of over 5 eV, but those between two metals on one substrate didn't: they were 0.44 eV off against 0.38, though 70% of those measured at 0.2 eV or more had the right sign. The works were compared with those of 62 pairs, mostly from liquid drops on ceramics or glass and then raised by 28% (the median by which the solid metals' calculated surface energies exceed their liquids' measured surface tensions), and were 0.76 J/m² too high on average, most of all on nitrides, SiC and diamond, and their differences were worse than predicting none (1.04 against 0.54 J/m²). The dipole is unchecked. Where two metals' barriers were calculated to differ by 0.65 eV or more, the measured difference was typically a third of that, so a ranking of metals is the calculation's, and may not hold in real contacts. The 25 electron barriers that were calculated at 0.6 eV or less, with 1.5 eV or more for holes, were 0.5 eV too low on average. About a fifth of the library was added after this comparison: most of its magnets, ordered alloys and semimetals, every crystal of over 24 atoms, and those with Pr, Nd or a noble gas. Eleven electron barriers with those metals, seven of them Cr's, were then 0.77 eV off, or 0.43 without Cr on BN, which was 2.2 eV too low. Three more were stopped unfinished.", "properties": {"electron barrier": {"bar": "missed, with an error in a change of substrate of 0.63 eV, against a bar of 0.40 and 1.31 for predicting no change", "least_change_taken_as_resolved": "0.65 eV"}, "hole barrier": {"bar": "missed, with an error in a change of substrate of 0.80 eV, against a bar of 0.40 and 1.71 for predicting no change", "least_change_taken_as_resolved": "0.8 eV"}}, "failed": {"a barrier's change between two metals on one substrate": "an error of 0.44 eV, against a bar of 0.40 and 0.38 for predicting no change", "work of separation": "an error in a change of 1.04 J/m², against a bar of 0.45 and 0.54 for predicting no change"}}, "known_limit": "Against measurements of liquid metals on crystals with a gap, this method's works of separation did worse than predicting no change. They are those of ideal, clean faces, and can be many times the measured ones, above all on diamond, SiC and nitrides. Our DFT code often warns that a k-mesh, which is shifted off Γ, lacks the crystal's symmetry. For 107 bulk crystals with that warning, the HSE06 gaps were within 0.1 eV of VASP's. Its effect on the slabs is untested.", "warnings": ["Nothing tests how far the two crystals would react in time, or whether this interface could be grown. Other faces, endings or oxygen contents can give very different values."], "caution": "Some of these results are doubtful; see the notes after them.", "substrate": {"formula": "BaWO4", "space_group": "I4_1/a", "lattice_lengths_A": [5.609, 5.609, 12.56], "face": "(001)", "cells_in_the_ending": 1, "outer_planes_before_relaxing": "O₂, BaW at 1.0 Å, O₂ at 2.0 Å", "on_the_relaxed_bare_face": "each element's outermost atom lies at a depth of 0.0 Å for O, 0.9 Å for Ba and 1.0 Å for W", "hse06_gap_eV": 6.22, "r2scan_rvv10_gap_without_spin_orbit_coupling_eV": 5.19, "spin_orbit_coupling_included": true, "bare_ionisation_energy_eV": 8.03, "bare_electron_affinity_eV": 1.81}, "film": {"formula": "Ti3AlC", "space_group": "Pm-3m", "lattice_lengths_A": [4.163, 4.163, 4.163], "face": "(100)", "cells_in_the_ending": 1, "outer_planes_before_relaxing": "Ti₂C, TiAl at 2.1 Å", "on_the_relaxed_bare_face": "each element's outermost atom lies at a depth of 0.0 Å for C, 0.4 Å for Ti and 2.4 Å for Al", "note": "The lattice lengths are the unstrained crystal's, and the bare levels the strained film's.", "bare_work_function_eV": 4.52}, "fit": "2 cells of Ti₃AlC(100) on 1 of BaWO₄(001), with [01-1] along [100], in 31.5 Å² and 66 atoms; the film is strained by −4.7% and −4.7% in the plane and +3.2% along its normal", "values": {"electron_barrier_eV": 0.93, "hole_barrier_eV": 5.29, "work_of_separation_J_per_m2": 2.21, "shortest_distance_across_A": 1.87, "interface_dipole_eV": 1.77}, "standard_errors": {}, "definitions": {"electron_barrier_eV": "The substrate's conduction edge less the Fermi level.", "hole_barrier_eV": "The Fermi level less the substrate's valence edge.", "work_of_separation_J_per_m2": "The energy to part the interface into two relaxed slabs, with the film still strained.", "shortest_distance_across_A": "The shortest distance between an atom of the substrate and one of the film.", "interface_dipole_eV": "How far joining raises the film's levels against the substrate's, from where a common vacuum level puts them."}, "search": ["the learned potential PET-MAD, with D3's dispersion, relaxed 32 placings of 2 pairs of endings, and has a work of separation of 2.31 J/m² for this one", "BaWO₄ ends, before relaxing and in one cell of its face, in O₂, BaW at 1.0 Å, O₂ at 2.0 Å", "Ti₃AlC ends, before relaxing and in one cell of its face, in Ti₂C, TiAl at 2.1 Å"], "other_endings": ["in the same DFT with Ti₃AlC ending in TiAl, Ti₂C at 2.1 Å, which ranks 0.83 J/m² behind: electron barrier 1.55 eV, hole barrier 4.66 eV, dipole +0.80 eV and work of separation 1.53 J/m², with a bare work function of 4.16 eV for Ti₃AlC and Ti–O nearest across (its joined cell's furthest atom, of W, moved 0.39 Å)"], "bonding": "shortest distance across 1.87 Å (Ti–O, the film's atom first); contacts within 1.17 times their covalent radii and 0.7 Å of both atoms' shortest: Ti–O 19.1 per nm² at 1.87–2.37 Å, Ti–W 3.2 per nm² at 2.56 Å, C–W 3.2 per nm² at 2.59 Å, C–Ba 3.2 per nm² at 3.14 Å", "structure": {"cell_A": [[5.609, 0.0, 0.0], [0.0, 5.609, 0.0], [0.0, 0.0, 44.8]], "symbols": "O O Ba W O O O O Ba W O O O O Ba W O O O O Ba W O O O O Ba W O O O O Ba W O O Ti Al Ti Ti C Ti Al Ti Ti C Ti Al Ti Ti C Ti Al Ti Ti C Ti Al Ti Ti C Ti Al Ti Ti C", "substrate_atoms": 36, "positions_from_the_learned_potential_A": [[1.21, 3.6, 7.19], [4.38, 2.01, 7.19], [2.81, 5.61, 8.11], [5.61, 2.8, 8.19], [4.8, 4.11, 9.14], [0.81, 1.49, 9.13], [3.53, 1.51, 10.27], [2.08, 4.1, 10.26], [0.0, 0.0, 11.25], [2.81, 2.8, 11.25], [1.51, 2.09, 12.25], [4.1, 3.52, 12.25], [4.1, 0.72, 13.39], [1.51, 4.89, 13.39], [0.0, 2.8, 14.39], [2.8, 0.0, 14.39], [2.09, 1.3, 15.39], [3.52, 4.31, 15.39], [0.72, 4.31, 16.53], [4.89, 1.3, 16.53], [2.8, 2.8, 17.53], [0.0, 0.0, 17.53], [4.31, 4.89, 18.53], [1.3, 0.72, 18.53], [1.3, 3.52, 19.67], [4.31, 2.09, 19.67], [2.8, 5.56, 20.59], [0.0, 2.8, 20.65], [4.9, 4.11, 21.64], [0.7, 1.47, 21.61], [2.93, 0.9, 24.54], [1.89, 3.66, 23.54], [0.19, 0.04, 23.8], [2.83, 2.82, 24.81], [0.95, 2.03, 25.74], [4.44, 3.72, 24.77], [0.56, 5.16, 37.61], [0.56, 2.36, 37.58], [1.96, 0.95, 35.53], [4.76, 0.96, 35.53], [0.56, 5.16, 35.52], [0.56, 5.16, 33.4], [0.56, 2.36, 33.38], [2.08, 0.83, 31.27], [4.87, 1.06, 31.28], [0.55, 5.16, 31.26], [0.57, 5.21, 29.12], [0.52, 2.4, 29.29], [2.41, 0.56, 26.45], [5.26, 1.31, 27.0], [0.62, 5.13, 26.95], [3.36, 2.36, 37.61], [3.36, 5.16, 37.58], [4.76, 3.76, 35.53], [1.96, 3.76, 35.53], [3.36, 2.36, 35.52], [3.36, 2.36, 33.4], [3.36, 5.16, 33.38], [4.65, 3.87, 31.28], [1.85, 3.66, 31.26], [3.36, 2.36, 31.25], [3.36, 2.31, 29.1], [3.36, 5.12, 29.08], [4.48, 4.07, 26.75], [1.69, 3.43, 27.07], [3.44, 2.28, 26.97]], "relaxed_positions_A": [[1.21, 3.6, 7.19], [4.38, 2.01, 7.19], [2.81, 5.61, 8.11], [5.61, 2.8, 8.19], [4.8, 4.11, 9.14], [0.81, 1.49, 9.13], [3.53, 1.51, 10.27], [2.08, 4.1, 10.26], [0.0, 0.0, 11.25], [2.81, 2.8, 11.25], [1.51, 2.09, 12.25], [4.1, 3.52, 12.25], [4.1, 0.72, 13.39], [1.51, 4.89, 13.39], [0.0, 2.8, 14.39], [2.8, 0.0, 14.39], [2.09, 1.3, 15.39], [3.52, 4.31, 15.39], [0.72, 4.31, 16.53], [4.89, 1.3, 16.53], [2.8, 2.8, 17.53], [0.0, 0.0, 17.53], [4.31, 4.89, 18.53], [1.3, 0.72, 18.53], [1.3, 3.52, 19.67], [4.31, 2.09, 19.67], [2.74, 5.53, 20.78], [-0.01, 2.83, 20.65], [4.91, 4.17, 21.59], [0.66, 1.5, 21.63], [2.7, 0.93, 24.16], [2.1, 3.81, 23.09], [0.09, 0.05, 23.74], [2.99, 2.81, 24.29], [0.67, 1.93, 25.86], [4.74, 3.4, 24.41], [0.79, 4.87, 37.36], [0.79, 2.06, 37.34], [2.19, 0.66, 35.28], [5.0, 0.66, 35.28], [0.79, 4.86, 35.28], [0.79, 4.86, 33.16], [0.79, 2.06, 33.14], [2.32, 0.54, 31.02], [5.09, 0.75, 30.99], [0.8, 4.87, 31.01], [0.85, 4.81, 28.86], [0.79, 2.09, 29.07], [2.47, 0.42, 26.12], [5.24, 0.87, 26.99], [0.83, 4.86, 26.69], [3.6, 2.06, 37.36], [3.6, 4.87, 37.34], [5.0, 3.46, 35.28], [2.2, 3.46, 35.28], [3.6, 2.06, 35.28], [3.6, 2.06, 33.16], [3.6, 4.86, 33.14], [4.88, 3.58, 31.03], [2.11, 3.37, 31.03], [3.6, 2.06, 31.0], [3.53, 2.11, 28.85], [3.62, 4.88, 28.84], [4.8, 3.62, 26.37], [1.92, 3.17, 26.59], [3.57, 2.02, 26.68]], "largest_force_eV_per_A": 0.047}, "notes_on_the_results": {"warnings": ["The joined cell has rearranged, moving an atom of O in BaWO₄ by 1.7 Å, and another search could end elsewhere.", "The crystals have begun to react or mix, and the values include that. These atoms have lost at least half of their shortest bonds to their own crystal, and are bonded to the other: 1 O of BaWO₄ (from W to Ti)."]}, "run_times": ["structure search with the learned potential PET-MAD and D3 (66 atoms): 248 s on 16 vCPUs (AMD EPYC).", "r²SCAN+rVV10 potentials and edges of a bulk crystal in our DFT code (12 atoms): 6 s on 16 vCPUs (AMD EPYC).", "HSE06 band edges of a bulk crystal in our DFT code (12 atoms): 25 s on 16 vCPUs (Intel Xeon).", "r²SCAN+rVV10 relaxation of a slab in our DFT code, 6 runs (30 to 66 atoms): 45 to 615 s each on 16 vCPUs (AMD EPYC, Intel Xeon).", "r²SCAN+rVV10 single point of a slab in our DFT code, 5 runs (30 to 66 atoms): 22 to 137 s each on 16 vCPUs (AMD EPYC)."]}